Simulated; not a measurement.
{"solid": "NiBr2", "about": "A crystal that was tested as a rival to conductors in their atomic layer deposition. It may be unstable, or no solid at these temperatures. It was relaxed from a database's structure, with no shaking. No other forms were searched, so this needn't be the lowest or the usual one.", "method": "Plane-wave PAW DFT, with no Hubbard U or spin–orbit coupling. rev-vdW-DF2 made the structures, and the other functionals are single points on those. Each energy had a search for lower electronic states, and is extrapolated to no smearing. optB88-vdW is close kin to rev-vdW-DF2, so their agreement shows little, and RPBE has no dispersion, which leaves layered and molecular crystals strained or unbound. Every functional's thermal terms come from rev-vdW-DF2's harmonic phonons (by phonopy), at a fixed volume, with no electronic, magnetic or configurational entropy. Melting, sublimation and other changes of phase are ignored.", "lab_check": "This sort of solid hasn't been checked against measurements here.", "formation_in_eV_an_atom": {"from": "solid Ni and Br₂ as an ideal gas at 1 bar", "static_energy": {"rev-vdW-DF2": -0.591, "r²SCAN+rVV10": -0.924, "optB88-vdW": -0.671, "RPBE": -0.375}, "agreement_on_that": "The methods agree on the sign, and range over 0.55 eV an atom, or 86% of their mean.", "enthalpy_at_298_K": {"rev-vdW-DF2": -0.579, "r²SCAN+rVV10": -0.912, "optB88-vdW": -0.659, "RPBE": -0.363}, "free_energy_at_200_°C": {"rev-vdW-DF2": -0.323, "r²SCAN+rVV10": -0.656, "optB88-vdW": -0.404, "RPBE": -0.108}, "free_energy_at_300_°C": {"rev-vdW-DF2": -0.271, "r²SCAN+rVV10": -0.604, "optB88-vdW": -0.352, "RPBE": -0.056}, "free_energy_at_400_°C": {"rev-vdW-DF2": -0.22, "r²SCAN+rVV10": -0.553, "optB88-vdW": -0.301, "RPBE": -0.005}}, "in_rev-vdW-DF2": {"space_group": "R-3m (166)", "volume_in_Å³_an_atom": 23.26, "shortest_distances_in_Å": {"Br–Ni": 2.537}, "structure": {"cell": {"a_Å": 3.656, "b_Å": 3.656, "c_Å": 12.24, "alpha": 98.588, "beta": 90.0, "gamma": 60.0}, "fractional_positions": "Ni 0.0000 0.0000 0.0000; Br 0.1277 0.7445 0.6168; Br 0.3723 0.2555 0.8832; Ni 0.5000 0.0000 0.5000; Br 0.6277 0.7445 0.1168; Br 0.8723 0.2555 0.3832"}, "phonons": {"atoms_in_the_supercell": 42, "highest_in_cm⁻¹_with_no_LO–TO_splitting": 206, "zero_point_energy_in_eV_an_atom": 0.025, "entropy_at_298_K_in_J/K_a_mole_of_formula_units": 115.6}}, "Kohn–Sham_gap_in_eV_on_the_k-mesh,_which_can_miss_the_band_edges_or_a_crossing": {"rev-vdW-DF2": 0.76, "r²SCAN+rVV10": 1.95, "optB88-vdW": 0.82, "RPBE": 0.99}, "moments_in_μB": {"rev-vdW-DF2": {"largest_on_an_atom": 1.36, "net_a_formula_unit": 0.0}, "r²SCAN+rVV10": {"largest_on_an_atom": 1.53, "net_a_formula_unit": 0.0}, "optB88-vdW": {"largest_on_an_atom": 1.37, "net_a_formula_unit": 0.0}, "RPBE": {"largest_on_an_atom": 1.4, "net_a_formula_unit": 0.0}}, "doubts": ["Only collinear magnetic orders that fit this cell were searched. Without a U these functionals describe such a salt's open d shells poorly."], "run_times": ["rev-vdW-DF2 relaxation of a crystal, 2 runs (6 atoms): 8 to 11 s each on 16 vCPUs (AMD EPYC).", "rev-vdW-DF2 single point, with a search for lower electronic states, 2 runs (6 atoms): 15 to 25 s each on 16 vCPUs (AMD EPYC).", "r²SCAN+rVV10 single point, with a search for lower electronic states (6 atoms): 34 s on 16 vCPUs (AMD EPYC).", "optB88-vdW single point, with a search for lower electronic states (6 atoms): 16 s on 16 vCPUs (AMD EPYC).", "RPBE single point, with a search for lower electronic states (6 atoms): 10 s on 16 vCPUs (AMD EPYC).", "rev-vdW-DF2 forces for phonopy's finite displacements, in the DFT code (42 atoms): 102 s on 16 vCPUs (AMD EPYC)."]}